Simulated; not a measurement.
{"formula": "La2Cr2Si2N", "space_group": "C2/m", "property": "magnetic ground state among collinear orders", "method": {"name": "r²SCAN", "program": "dft", "known_error": "On metals of V to Ni other than oxides and halides in our tests, it told rightly whether a magnet has a net moment or is an antiferromagnet in 82 of 96, made strong magnets' net moments 14% too large on average, and gave moments to 13 of 22 that have no magnetic order. Its competing phases and elements may have used any of our builds. Put on one zero, their energies agreed within 0.13 meV per atom in nine of ten, but about one magnetic run in fifty ended in another state."}, "notes": ["The moments are spins alone, and a site's is that within a sphere whose radius is about 0.4 of its atom's shortest bond.", "Plain r²SCAN's moments in the antiferromagnetic metals that we tested were about right where the measured ones are large, but 1 to 2 μB too high where those are about 2 μB or less. Plain r²SCAN also gives moments, small or large, to many metals that have no magnetic order."], "caution": "Some of these results are doubtful; see the notes after them.", "structure": {"cell": {"a": 11.324, "b": 3.976, "c": 7.393, "beta": 128.48}, "sites": [["La", "4i", 0.4319, 0, 0.7133], ["Cr", "4i", 0.2021, 0, 0.0799], ["Si", "4i", 0.137, 0, 0.681], ["N", "2a", 0, 0, 0]], "relaxed_in": "r²SCAN", "starting_structure": "a guess, made by putting other elements into a known structure and scaling its cell"}, "values": {"magnetic_order": "antiferromagnetic", "kind_of_order_is_decided_in_this_method": true, "net_moment_μB_per_formula_unit": 0.0, "site_moments_μB": {"Cr": [2.4, -2.4], "Si": [0.05, -0.05]}, "list_of_orders": [{"order": "the ground state's order (spins opposed in all of the Cr–Cr pairs at 2.85 Å, all at 3.95 Å, none at 3.98 Å and all at 5.65 Å)", "energy_meV_per_magnetic_atom": -303}, {"order": "spins opposed in all of the Cr–Cr pairs at 2.85 Å, none at 3.95 Å, none at 3.98 Å and none at 5.65 Å", "energy_meV_per_magnetic_atom": -161}, {"order": "spins opposed in half of the Cr–Cr pairs at 2.85 Å, all at 3.95 Å, all at 3.98 Å and all at 5.65 Å", "energy_meV_per_magnetic_atom": -118}, {"order": "spins opposed in none of the Cr–Cr pairs at 2.85 Å, all at 3.95 Å, none at 3.98 Å and none at 5.65 Å", "energy_meV_per_magnetic_atom": -43}, {"order": "parallel spins", "energy_meV_per_magnetic_atom": 0}]}, "ground_state": {"method": "r²SCAN", "program": "dft", "energy_above_hull_meV_per_atom": 34}, "notes_on_the_results": {"notes": ["By their coarse meshes of k-points, the list's energies can be several meV off.", "The crystal's relaxation moved far from the starting structure.", "Spins are opposed in all of the Cr–Cr pairs at 2.85 Å and in all at 3.95 Å. The spins form alternating (1 0 −1) layers, 1.9 Å apart. The pairs that N bridges at over 140° are Cr–N–Cr at 3.95 Å (180°), all opposed.", "This is the lowest state found from 19 collinear starts. The list's distances and energies, per Cr, are from rougher runs with fewer k-points, on one structure close to the final one. With the two compared states relaxed and with the full k-points, this state lies 203 meV per Cr below parallel spins. The list leaves out further states, from −4.8 up."]}}